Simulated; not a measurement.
{"series": "Thermal ALD from Cu(P(CH3)3)Cp and Al(CH3CH(CH2)CH3)3", "what_changes": "the film or its face", "about": "These values are gathered from the members' own records, and the series may have further members that aren't given here. A pair of members is compared in the methods that have both. The methods disagree on it if two put it in opposite orders, each by more than any stated margin, and it's otherwise too close to tell if one is within that margin. Signs are counted likewise. A percentage is null where the mean size is within the margin. Agreement between methods doesn't show that they're right.", "quantities": [{"quantity": "the lowest temperature at which the film grows, limited or not, in K", "methods_and_checks": ["Our own mean-field simulations of thermal ALD on one face of the film, every 25 °C from 50 to 650 °C, with rate constants from plane-wave DFT: rev-vdW-DF2's structures and vibrations, and each functional's single points. Doses are 10 Pa of the precursor for 2 s and 100 Pa of each co-reactant for 10 s. optB88-vdW is close kin to rev-vdW-DF2, and RPBE has no dispersion, which can give a molecule a false barrier to landing. The model has only the film's own surface and buries free carbon only where a quantity says so, so it can miss the decomposition that ends a real window. It assumes that by-products never return, so that an uphill cycle can run, that a dose of Si or B limits itself, and that just one layer of a compound film can react in a cycle, and mixes freely. It also assumes that H and a co-reactant's own species don't crowd the precursor's, though in DFT's layers they do. Many windows rest on that, so a note gives rev-vdW-DF2's value with shared crowding where it differs. Each cycle has its own list of steps, whose choice can change a carbon-bearing precursor's growth hundreds of times, and decide whether there is any. A full layer can jam, since a step's products need their whole size in it, which can give a false lack of growth. Growth can be very sensitive to those sizes: making one residue 7% smaller cut one cycle's a hundredfold, and giving fragments that differ only in H their own sizes, in place of one, moved some onsets by over 200 K, in several functionals alike. Growth counts as the film's where it's near its composition, the precursor doesn't go on depositing with its residues, and no one foreign solid stays favoured, with over one atom a nm² of its foreign elements on the face, through all the doses (in unlimited growth, the precursor's) of the last cycle, or of most of the last ones where they swing. One usually is after some dose, so a real film may be impure. Growth doesn't count as self-limited where a longer dose of the precursor, or of a co-reactant with Al or Zn, was found to raise the deposit steeply, to several layers. All four functionals put every checked deposition from a halide, a carbonyl or RuO4 too far uphill, by about half of its enthalpy's mean size, so a lack of growth, or etching, may be false even where they agree. This model missed our pass mark against published processes (70% of each outcome right, and temperatures within 50 K, better than guessing their median and 75% in order). So did an earlier version, whose cases guided its changes. It ran at its own doses, on flat faces, and is fitted to no case, but wasn't built blind to any. Growth counted, self-limited or not, at any temperature that the paper tried, unless one foreign solid stayed favoured. The figures are rev-vdW-DF2's. Its new cases are too few for a pass. Of 6 processes that grew the metal, it grew it in 3, but all of those are just old cases with one more dose. In 6 that grew an oxide or a nitride, it grew no metal, but nothing else either. For 7 precursors, its temperatures of decomposition were a mean 219 K from the published ones (42% of the absolute temperature; +162 K with its sign), or 120 K (23%; +40 K) if their carbon can become graphite, against 85 K for guessing their median. Many of the published ones are only upper bounds, and one is disputed. On the old cases, which are no test of the changes, it grew the metal in 19 of the 24 that did (RPBE in 4, and rev-vdW-DF2 in 2 if every adsorbate crowds every other), and wrongly in 3 of the 11 that didn't. It was off by 78 K (16%; +58 K) in 18 lowest reported temperatures of growth, against 47 K for guessing, and by 267 K (50%; +255 K) in 8 of decomposition, or 126 K (24%; +37 K) with graphite, against 86 K. Temperatures outside 50 to 650 °C count as those ends, and without graphite 9 of the 15 precursors didn't decompose below 650 °C. Most of the processes that grew the metal burn the ligands of Ru, Rh or Ir, and none confirms the model's growth from a chloride, or of a silicide or an aluminide. The model also missed our pass mark on published processes for Co, Cu, Ni, Pt, W and four nitrides, with no silicide or aluminide among them. They were listed beforehand, but the model was then changed after runs on closely related cycles, and a few weren't calculated. In rev-vdW-DF2 it grew the metal in 13 of 15 that did (7 if every adsorbate crowds every other, and 4 in RPBE), though two of those were only a Cu precursor's own decomposition. The count stayed at 13 until more of nitrogen's steps were added, which made it 14, but that came after these results had been seen, so the gain is no test. It grew the metal in just 2 of 12 more that had been set aside as poorer tests. It grew a conducting nitride in 2 of 10 that did, and only from 450 °C. Of 28 that gave an oxide, another nitride or nothing, it wrongly grew the conductor in 11 (4 with that crowding), and nothing in 14. With O₂ or O₃ as the only co-reactant, all 12 processes of Co, Cu, Ni and W really gave oxides, but it gave the metal in 7. It was off by a mean 122 K (23% of the absolute temperature; +89 K with its sign) in 11 lowest reported temperatures of growth, most of all on the nitrides, against 79 K for guessing their median. In 11 temperatures of decomposition, many only bounds and none on Cu or Ni, it was off by 264 K (51%; +264 K), or 135 K (26%; +84 K) with graphite, against 66 K. Those figures count as 650 °C the 2 that didn't grow below that, and the 7 that didn't decompose (1 with graphite)."], "members": [{"member": "η₂-CuAl(001)", "note": "None up to 923 K in rev-vdW-DF2 and RPBE. As the precursor lands, a ligand already lets go of much of its hold on the metal, so its binding includes that, and its first barriers aren't those of the whole molecule. Whether a search finds such a form is partly chance, and can make similar precursors' binding differ by over 2 eV. The precursor's carbon has no sink in the model's main runs, so any that stays shuts the face, and limits the growth by assumption. A lack of deposition by the precursor alone, or a window's upper end, is therefore no sign that it's stable. In the other limit, if its carbon can also become graphite with no barrier, which may be too easy, the precursor alone first goes on depositing at 475 °C in rev-vdW-DF2. Only bare C atoms and chains become graphite, so any other fragments can jam the face, and delay that by over 100 K. In rev-vdW-DF2 at 50 to 400 °C a dose converts or removes nearly all of the main solid in the one layer within reach, so with a deeper reach it might go on.", "r²SCAN+rVV10": 373.0, "optB88-vdW": 348.0}, {"member": "θ-CuAl₂(001)", "note": "None up to 923 K in rev-vdW-DF2 and RPBE. Perhaps lower in r²SCAN+rVV10 and optB88-vdW. The cycles already deposit from 448 K in rev-vdW-DF2 (solid C), and only the favouring of that solid keeps this from counting. How much of it would form wasn't calculated. As the precursor lands, a ligand already lets go of much of its hold on the metal, so its binding includes that, and its first barriers aren't those of the whole molecule. Whether a search finds such a form is partly chance, and can make similar precursors' binding differ by over 2 eV. The precursor's carbon has no sink in the model's main runs, so any that stays shuts the face, and limits the growth by assumption. A lack of deposition by the precursor alone, or a window's upper end, is therefore no sign that it's stable. In the other limit, if its carbon can also become graphite with no barrier, which may be too easy, the precursor alone first goes on depositing at 325 °C in rev-vdW-DF2. Only bare C atoms and chains become graphite, so any other fragments can jam the face, and delay that by over 100 K. In rev-vdW-DF2 at 50 to 400 °C a dose converts or removes nearly all of the main solid in the one layer within reach, so with a deeper reach it might go on. Near or below the simulated amounts of Cu* and CH*, DFT's layers rebuild the face or react, so their saturation is unsure, and a real face may go on reacting.", "r²SCAN+rVV10": 323.0, "optB88-vdW": 323.0}, {"member": "θ-CuAl₂(101)", "note": "None up to 923 K in r²SCAN+rVV10 and RPBE. With shared crowding, none. The cycles already deposit from 423 K in r²SCAN+rVV10 (solid C), and only the favouring of that solid keeps this from counting. How much of it would form wasn't calculated. As the precursor lands, a ligand already lets go of much of its hold on the metal, so its binding includes that, and its first barriers aren't those of the whole molecule. Whether a search finds such a form is partly chance, and can make similar precursors' binding differ by over 2 eV. The precursor's carbon has no sink in the model's main runs, so any that stays shuts the face, and limits the growth by assumption. A lack of deposition by the precursor alone, or a window's upper end, is therefore no sign that it's stable. In the other limit, if its carbon can also become graphite with no barrier, which may be too easy, the precursor alone first goes on depositing at 350 °C in rev-vdW-DF2. Only bare C atoms and chains become graphite, so any other fragments can jam the face, and delay that by over 100 K. In rev-vdW-DF2 at 100 to 400 °C a dose converts or removes nearly all of the main solid in the one layer within reach, so with a deeper reach it might go on. Near or below the simulated amounts of Cu* and CH3CH(CH2)CH3*, DFT's layers rebuild the face or react, so their saturation is unsure, and a real face may go on reacting.", "rev-vdW-DF2": 398.0, "optB88-vdW": 423.0}], "agreement": {"margin": 25.0, "all methods": {"on_each_member's_sign": {"agree": 3, "disagree": 0}, "on_each_pair's_order": {"agree": 0, "disagree": 0, "too_close_to_tell": 1}}, "r²SCAN+rVV10 against optB88-vdW": {"on_each_member's_sign": {"agree": 2, "disagree": 0}, "on_each_pair's_order": {"agree": 0, "disagree": 0, "too_close_to_tell": 1}, "mean_difference": 12.5, "mean_absolute_difference_as_percent_of_the_mean_size": 3.7, "mean_absolute_difference_in_changes_between_members_as_percent_of_their_mean_size": null}}}, {"quantity": "the lowest temperature at which one dose of the precursor by itself leaves a C atom a nm² in broken ligands, in K", "methods_and_checks": ["Our own mean-field simulations of thermal ALD on one face of the film, every 25 °C from 50 to 650 °C, with rate constants from plane-wave DFT: rev-vdW-DF2's structures and vibrations, and each functional's single points. Doses are 10 Pa of the precursor for 2 s and 100 Pa of each co-reactant for 10 s. optB88-vdW is close kin to rev-vdW-DF2, and RPBE has no dispersion, which can give a molecule a false barrier to landing. The model has only the film's own surface and buries free carbon only where a quantity says so, so it can miss the decomposition that ends a real window. It assumes that by-products never return, so that an uphill cycle can run, that a dose of Si or B limits itself, and that just one layer of a compound film can react in a cycle, and mixes freely. It also assumes that H and a co-reactant's own species don't crowd the precursor's, though in DFT's layers they do. Many windows rest on that, so a note gives rev-vdW-DF2's value with shared crowding where it differs. Each cycle has its own list of steps, whose choice can change a carbon-bearing precursor's growth hundreds of times, and decide whether there is any. A full layer can jam, since a step's products need their whole size in it, which can give a false lack of growth. Growth can be very sensitive to those sizes: making one residue 7% smaller cut one cycle's a hundredfold, and giving fragments that differ only in H their own sizes, in place of one, moved some onsets by over 200 K, in several functionals alike. Growth counts as the film's where it's near its composition, the precursor doesn't go on depositing with its residues, and no one foreign solid stays favoured, with over one atom a nm² of its foreign elements on the face, through all the doses (in unlimited growth, the precursor's) of the last cycle, or of most of the last ones where they swing. One usually is after some dose, so a real film may be impure. Growth doesn't count as self-limited where a longer dose of the precursor, or of a co-reactant with Al or Zn, was found to raise the deposit steeply, to several layers. All four functionals put every checked deposition from a halide, a carbonyl or RuO4 too far uphill, by about half of its enthalpy's mean size, so a lack of growth, or etching, may be false even where they agree. This model missed our pass mark against published processes (70% of each outcome right, and temperatures within 50 K, better than guessing their median and 75% in order). So did an earlier version, whose cases guided its changes. It ran at its own doses, on flat faces, and is fitted to no case, but wasn't built blind to any. Growth counted, self-limited or not, at any temperature that the paper tried, unless one foreign solid stayed favoured. The figures are rev-vdW-DF2's. Its new cases are too few for a pass. Of 6 processes that grew the metal, it grew it in 3, but all of those are just old cases with one more dose. In 6 that grew an oxide or a nitride, it grew no metal, but nothing else either. For 7 precursors, its temperatures of decomposition were a mean 219 K from the published ones (42% of the absolute temperature; +162 K with its sign), or 120 K (23%; +40 K) if their carbon can become graphite, against 85 K for guessing their median. Many of the published ones are only upper bounds, and one is disputed. On the old cases, which are no test of the changes, it grew the metal in 19 of the 24 that did (RPBE in 4, and rev-vdW-DF2 in 2 if every adsorbate crowds every other), and wrongly in 3 of the 11 that didn't. It was off by 78 K (16%; +58 K) in 18 lowest reported temperatures of growth, against 47 K for guessing, and by 267 K (50%; +255 K) in 8 of decomposition, or 126 K (24%; +37 K) with graphite, against 86 K. Temperatures outside 50 to 650 °C count as those ends, and without graphite 9 of the 15 precursors didn't decompose below 650 °C. Most of the processes that grew the metal burn the ligands of Ru, Rh or Ir, and none confirms the model's growth from a chloride, or of a silicide or an aluminide. The model also missed our pass mark on published processes for Co, Cu, Ni, Pt, W and four nitrides, with no silicide or aluminide among them. They were listed beforehand, but the model was then changed after runs on closely related cycles, and a few weren't calculated. In rev-vdW-DF2 it grew the metal in 13 of 15 that did (7 if every adsorbate crowds every other, and 4 in RPBE), though two of those were only a Cu precursor's own decomposition. The count stayed at 13 until more of nitrogen's steps were added, which made it 14, but that came after these results had been seen, so the gain is no test. It grew the metal in just 2 of 12 more that had been set aside as poorer tests. It grew a conducting nitride in 2 of 10 that did, and only from 450 °C. Of 28 that gave an oxide, another nitride or nothing, it wrongly grew the conductor in 11 (4 with that crowding), and nothing in 14. With O₂ or O₃ as the only co-reactant, all 12 processes of Co, Cu, Ni and W really gave oxides, but it gave the metal in 7. It was off by a mean 122 K (23% of the absolute temperature; +89 K with its sign) in 11 lowest reported temperatures of growth, most of all on the nitrides, against 79 K for guessing their median. In 11 temperatures of decomposition, many only bounds and none on Cu or Ni, it was off by 264 K (51%; +264 K), or 135 K (26%; +84 K) with graphite, against 66 K. Those figures count as 650 °C the 2 that didn't grow below that, and the 7 that didn't decompose (1 with graphite)."], "members": [{"member": "η₂-CuAl(001)", "note": "With shared crowding, 498 K. As the precursor lands, a ligand already lets go of much of its hold on the metal, so its binding includes that, and its first barriers aren't those of the whole molecule. Whether a search finds such a form is partly chance, and can make similar precursors' binding differ by over 2 eV. The precursor's carbon has no sink in the model's main runs, so any that stays shuts the face, and limits the growth by assumption. A lack of deposition by the precursor alone, or a window's upper end, is therefore no sign that it's stable. In the other limit, if its carbon can also become graphite with no barrier, which may be too easy, the precursor alone first goes on depositing at 475 °C in rev-vdW-DF2. Only bare C atoms and chains become graphite, so any other fragments can jam the face, and delay that by over 100 K.", "rev-vdW-DF2": 448.0, "r²SCAN+rVV10": 473.0, "optB88-vdW": 448.0, "RPBE": 448.0}, {"member": "θ-CuAl₂(001)", "note": "As the precursor lands, a ligand already lets go of much of its hold on the metal, so its binding includes that, and its first barriers aren't those of the whole molecule. Whether a search finds such a form is partly chance, and can make similar precursors' binding differ by over 2 eV. The precursor's carbon has no sink in the model's main runs, so any that stays shuts the face, and limits the growth by assumption. A lack of deposition by the precursor alone, or a window's upper end, is therefore no sign that it's stable. In the other limit, if its carbon can also become graphite with no barrier, which may be too easy, the precursor alone first goes on depositing at 325 °C in rev-vdW-DF2. Only bare C atoms and chains become graphite, so any other fragments can jam the face, and delay that by over 100 K. Near or below the simulated amounts of Cu* and CH*, DFT's layers rebuild the face or react, so their saturation is unsure, and a real face may go on reacting.", "rev-vdW-DF2": 448.0, "r²SCAN+rVV10": 398.0, "optB88-vdW": 448.0, "RPBE": 523.0}, {"member": "θ-CuAl₂(101)", "note": "As the precursor lands, a ligand already lets go of much of its hold on the metal, so its binding includes that, and its first barriers aren't those of the whole molecule. Whether a search finds such a form is partly chance, and can make similar precursors' binding differ by over 2 eV. The precursor's carbon has no sink in the model's main runs, so any that stays shuts the face, and limits the growth by assumption. A lack of deposition by the precursor alone, or a window's upper end, is therefore no sign that it's stable. In the other limit, if its carbon can also become graphite with no barrier, which may be too easy, the precursor alone first goes on depositing at 350 °C in rev-vdW-DF2. Only bare C atoms and chains become graphite, so any other fragments can jam the face, and delay that by over 100 K. Near or below the simulated amounts of Cu* and CH3CH(CH2)CH3*, DFT's layers rebuild the face or react, so their saturation is unsure, and a real face may go on reacting.", "rev-vdW-DF2": 448.0, "r²SCAN+rVV10": 448.0, "optB88-vdW": 473.0, "RPBE": 448.0}], "agreement": {"margin": 25.0, "all methods but RPBE": {"on_each_member's_sign": {"agree": 3, "disagree": 0}, "on_each_pair's_order": {"agree": 0, "disagree": 0, "too_close_to_tell": 3}}, "all methods": {"on_each_member's_sign": {"agree": 3, "disagree": 0}, "on_each_pair's_order": {"agree": 0, "disagree": 2, "too_close_to_tell": 1}}, "r²SCAN+rVV10 against rev-vdW-DF2": {"on_each_member's_sign": {"agree": 3, "disagree": 0}, "on_each_pair's_order": {"agree": 0, "disagree": 0, "too_close_to_tell": 3}, "mean_difference": -8.33, "mean_absolute_difference_as_percent_of_the_mean_size": 5.6, "mean_absolute_difference_in_changes_between_members_as_percent_of_their_mean_size": null}, "optB88-vdW against rev-vdW-DF2": {"on_each_member's_sign": {"agree": 3, "disagree": 0}, "on_each_pair's_order": {"agree": 0, "disagree": 0, "too_close_to_tell": 3}, "mean_difference": 8.33, "mean_absolute_difference_as_percent_of_the_mean_size": 1.9, "mean_absolute_difference_in_changes_between_members_as_percent_of_their_mean_size": null}, "RPBE against rev-vdW-DF2": {"on_each_member's_sign": {"agree": 3, "disagree": 0}, "on_each_pair's_order": {"agree": 0, "disagree": 0, "too_close_to_tell": 3}, "mean_difference": 25.0, "mean_absolute_difference_as_percent_of_the_mean_size": 5.6, "mean_absolute_difference_in_changes_between_members_as_percent_of_their_mean_size": null}}}, {"quantity": "the lowest temperature at which the precursor by itself goes on depositing if its carbon can also become graphite with no barrier, in K", "methods_and_checks": ["Our own mean-field simulations of thermal ALD on one face of the film, every 25 °C from 50 to 650 °C, with rate constants from plane-wave DFT: rev-vdW-DF2's structures and vibrations, and each functional's single points. Doses are 10 Pa of the precursor for 2 s and 100 Pa of each co-reactant for 10 s. optB88-vdW is close kin to rev-vdW-DF2, and RPBE has no dispersion, which can give a molecule a false barrier to landing. The model has only the film's own surface and buries free carbon only where a quantity says so, so it can miss the decomposition that ends a real window. It assumes that by-products never return, so that an uphill cycle can run, that a dose of Si or B limits itself, and that just one layer of a compound film can react in a cycle, and mixes freely. It also assumes that H and a co-reactant's own species don't crowd the precursor's, though in DFT's layers they do. Many windows rest on that, so a note gives rev-vdW-DF2's value with shared crowding where it differs. Each cycle has its own list of steps, whose choice can change a carbon-bearing precursor's growth hundreds of times, and decide whether there is any. A full layer can jam, since a step's products need their whole size in it, which can give a false lack of growth. Growth can be very sensitive to those sizes: making one residue 7% smaller cut one cycle's a hundredfold, and giving fragments that differ only in H their own sizes, in place of one, moved some onsets by over 200 K, in several functionals alike. Growth counts as the film's where it's near its composition, the precursor doesn't go on depositing with its residues, and no one foreign solid stays favoured, with over one atom a nm² of its foreign elements on the face, through all the doses (in unlimited growth, the precursor's) of the last cycle, or of most of the last ones where they swing. One usually is after some dose, so a real film may be impure. Growth doesn't count as self-limited where a longer dose of the precursor, or of a co-reactant with Al or Zn, was found to raise the deposit steeply, to several layers. All four functionals put every checked deposition from a halide, a carbonyl or RuO4 too far uphill, by about half of its enthalpy's mean size, so a lack of growth, or etching, may be false even where they agree. This model missed our pass mark against published processes (70% of each outcome right, and temperatures within 50 K, better than guessing their median and 75% in order). So did an earlier version, whose cases guided its changes. It ran at its own doses, on flat faces, and is fitted to no case, but wasn't built blind to any. Growth counted, self-limited or not, at any temperature that the paper tried, unless one foreign solid stayed favoured. The figures are rev-vdW-DF2's. Its new cases are too few for a pass. Of 6 processes that grew the metal, it grew it in 3, but all of those are just old cases with one more dose. In 6 that grew an oxide or a nitride, it grew no metal, but nothing else either. For 7 precursors, its temperatures of decomposition were a mean 219 K from the published ones (42% of the absolute temperature; +162 K with its sign), or 120 K (23%; +40 K) if their carbon can become graphite, against 85 K for guessing their median. Many of the published ones are only upper bounds, and one is disputed. On the old cases, which are no test of the changes, it grew the metal in 19 of the 24 that did (RPBE in 4, and rev-vdW-DF2 in 2 if every adsorbate crowds every other), and wrongly in 3 of the 11 that didn't. It was off by 78 K (16%; +58 K) in 18 lowest reported temperatures of growth, against 47 K for guessing, and by 267 K (50%; +255 K) in 8 of decomposition, or 126 K (24%; +37 K) with graphite, against 86 K. Temperatures outside 50 to 650 °C count as those ends, and without graphite 9 of the 15 precursors didn't decompose below 650 °C. Most of the processes that grew the metal burn the ligands of Ru, Rh or Ir, and none confirms the model's growth from a chloride, or of a silicide or an aluminide. The model also missed our pass mark on published processes for Co, Cu, Ni, Pt, W and four nitrides, with no silicide or aluminide among them. They were listed beforehand, but the model was then changed after runs on closely related cycles, and a few weren't calculated. In rev-vdW-DF2 it grew the metal in 13 of 15 that did (7 if every adsorbate crowds every other, and 4 in RPBE), though two of those were only a Cu precursor's own decomposition. The count stayed at 13 until more of nitrogen's steps were added, which made it 14, but that came after these results had been seen, so the gain is no test. It grew the metal in just 2 of 12 more that had been set aside as poorer tests. It grew a conducting nitride in 2 of 10 that did, and only from 450 °C. Of 28 that gave an oxide, another nitride or nothing, it wrongly grew the conductor in 11 (4 with that crowding), and nothing in 14. With O₂ or O₃ as the only co-reactant, all 12 processes of Co, Cu, Ni and W really gave oxides, but it gave the metal in 7. It was off by a mean 122 K (23% of the absolute temperature; +89 K with its sign) in 11 lowest reported temperatures of growth, most of all on the nitrides, against 79 K for guessing their median. In 11 temperatures of decomposition, many only bounds and none on Cu or Ni, it was off by 264 K (51%; +264 K), or 135 K (26%; +84 K) with graphite, against 66 K. Those figures count as 650 °C the 2 that didn't grow below that, and the 7 that didn't decompose (1 with graphite)."], "members": [{"member": "η₂-CuAl(001)", "note": "With shared crowding, 773 K. As the precursor lands, a ligand already lets go of much of its hold on the metal, so its binding includes that, and its first barriers aren't those of the whole molecule. Whether a search finds such a form is partly chance, and can make similar precursors' binding differ by over 2 eV. The precursor's carbon has no sink in the model's main runs, so any that stays shuts the face, and limits the growth by assumption. A lack of deposition by the precursor alone, or a window's upper end, is therefore no sign that it's stable. In the other limit, if its carbon can also become graphite with no barrier, which may be too easy, the precursor alone first goes on depositing at 475 °C in rev-vdW-DF2. Only bare C atoms and chains become graphite, so any other fragments can jam the face, and delay that by over 100 K.", "rev-vdW-DF2": 748.0, "r²SCAN+rVV10": 773.0, "optB88-vdW": 748.0, "RPBE": 798.0}, {"member": "θ-CuAl₂(001)", "note": "With shared crowding, 573 K. As the precursor lands, a ligand already lets go of much of its hold on the metal, so its binding includes that, and its first barriers aren't those of the whole molecule. Whether a search finds such a form is partly chance, and can make similar precursors' binding differ by over 2 eV. The precursor's carbon has no sink in the model's main runs, so any that stays shuts the face, and limits the growth by assumption. A lack of deposition by the precursor alone, or a window's upper end, is therefore no sign that it's stable. In the other limit, if its carbon can also become graphite with no barrier, which may be too easy, the precursor alone first goes on depositing at 325 °C in rev-vdW-DF2. Only bare C atoms and chains become graphite, so any other fragments can jam the face, and delay that by over 100 K. Near or below the simulated amounts of Cu* and CH*, DFT's layers rebuild the face or react, so their saturation is unsure, and a real face may go on reacting.", "rev-vdW-DF2": 598.0, "r²SCAN+rVV10": 623.0, "optB88-vdW": 598.0, "RPBE": 673.0}, {"member": "θ-CuAl₂(101)", "note": "With shared crowding, 648 K. As the precursor lands, a ligand already lets go of much of its hold on the metal, so its binding includes that, and its first barriers aren't those of the whole molecule. Whether a search finds such a form is partly chance, and can make similar precursors' binding differ by over 2 eV. The precursor's carbon has no sink in the model's main runs, so any that stays shuts the face, and limits the growth by assumption. A lack of deposition by the precursor alone, or a window's upper end, is therefore no sign that it's stable. In the other limit, if its carbon can also become graphite with no barrier, which may be too easy, the precursor alone first goes on depositing at 350 °C in rev-vdW-DF2. Only bare C atoms and chains become graphite, so any other fragments can jam the face, and delay that by over 100 K. Near or below the simulated amounts of Cu* and CH3CH(CH2)CH3*, DFT's layers rebuild the face or react, so their saturation is unsure, and a real face may go on reacting.", "rev-vdW-DF2": 623.0, "r²SCAN+rVV10": 673.0, "optB88-vdW": 598.0, "RPBE": 648.0}], "agreement": {"margin": 25.0, "all methods but RPBE": {"on_each_member's_sign": {"agree": 3, "disagree": 0}, "on_each_pair's_order": {"agree": 2, "disagree": 0, "too_close_to_tell": 1}}, "all methods": {"on_each_member's_sign": {"agree": 3, "disagree": 0}, "on_each_pair's_order": {"agree": 2, "disagree": 0, "too_close_to_tell": 1}}, "r²SCAN+rVV10 against rev-vdW-DF2": {"on_each_member's_sign": {"agree": 3, "disagree": 0}, "on_each_pair's_order": {"agree": 2, "disagree": 0, "too_close_to_tell": 1}, "mean_difference": 33.3, "mean_absolute_difference_as_percent_of_the_mean_size": 5.1, "mean_absolute_difference_in_changes_between_members_as_percent_of_their_mean_size": 16.7}, "optB88-vdW against rev-vdW-DF2": {"on_each_member's_sign": {"agree": 3, "disagree": 0}, "on_each_pair's_order": {"agree": 2, "disagree": 0, "too_close_to_tell": 1}, "mean_difference": -8.33, "mean_absolute_difference_as_percent_of_the_mean_size": 1.3, "mean_absolute_difference_in_changes_between_members_as_percent_of_their_mean_size": 16.7}, "RPBE against rev-vdW-DF2": {"on_each_member's_sign": {"agree": 3, "disagree": 0}, "on_each_pair's_order": {"agree": 2, "disagree": 0, "too_close_to_tell": 1}, "mean_difference": 50.0, "mean_absolute_difference_as_percent_of_the_mean_size": 7.6, "mean_absolute_difference_in_changes_between_members_as_percent_of_their_mean_size": 33.3}}}, {"quantity": "the width of the film's window of self-limited growth up to 400 °C, in K (25 for each temperature in it)", "methods_and_checks": ["Our own mean-field simulations of thermal ALD on one face of the film, every 25 °C from 50 to 650 °C, with rate constants from plane-wave DFT: rev-vdW-DF2's structures and vibrations, and each functional's single points. Doses are 10 Pa of the precursor for 2 s and 100 Pa of each co-reactant for 10 s. optB88-vdW is close kin to rev-vdW-DF2, and RPBE has no dispersion, which can give a molecule a false barrier to landing. The model has only the film's own surface and buries free carbon only where a quantity says so, so it can miss the decomposition that ends a real window. It assumes that by-products never return, so that an uphill cycle can run, that a dose of Si or B limits itself, and that just one layer of a compound film can react in a cycle, and mixes freely. It also assumes that H and a co-reactant's own species don't crowd the precursor's, though in DFT's layers they do. Many windows rest on that, so a note gives rev-vdW-DF2's value with shared crowding where it differs. Each cycle has its own list of steps, whose choice can change a carbon-bearing precursor's growth hundreds of times, and decide whether there is any. A full layer can jam, since a step's products need their whole size in it, which can give a false lack of growth. Growth can be very sensitive to those sizes: making one residue 7% smaller cut one cycle's a hundredfold, and giving fragments that differ only in H their own sizes, in place of one, moved some onsets by over 200 K, in several functionals alike. Growth counts as the film's where it's near its composition, the precursor doesn't go on depositing with its residues, and no one foreign solid stays favoured, with over one atom a nm² of its foreign elements on the face, through all the doses (in unlimited growth, the precursor's) of the last cycle, or of most of the last ones where they swing. One usually is after some dose, so a real film may be impure. Growth doesn't count as self-limited where a longer dose of the precursor, or of a co-reactant with Al or Zn, was found to raise the deposit steeply, to several layers. All four functionals put every checked deposition from a halide, a carbonyl or RuO4 too far uphill, by about half of its enthalpy's mean size, so a lack of growth, or etching, may be false even where they agree. This model missed our pass mark against published processes (70% of each outcome right, and temperatures within 50 K, better than guessing their median and 75% in order). So did an earlier version, whose cases guided its changes. It ran at its own doses, on flat faces, and is fitted to no case, but wasn't built blind to any. Growth counted, self-limited or not, at any temperature that the paper tried, unless one foreign solid stayed favoured. The figures are rev-vdW-DF2's. Its new cases are too few for a pass. Of 6 processes that grew the metal, it grew it in 3, but all of those are just old cases with one more dose. In 6 that grew an oxide or a nitride, it grew no metal, but nothing else either. For 7 precursors, its temperatures of decomposition were a mean 219 K from the published ones (42% of the absolute temperature; +162 K with its sign), or 120 K (23%; +40 K) if their carbon can become graphite, against 85 K for guessing their median. Many of the published ones are only upper bounds, and one is disputed. On the old cases, which are no test of the changes, it grew the metal in 19 of the 24 that did (RPBE in 4, and rev-vdW-DF2 in 2 if every adsorbate crowds every other), and wrongly in 3 of the 11 that didn't. It was off by 78 K (16%; +58 K) in 18 lowest reported temperatures of growth, against 47 K for guessing, and by 267 K (50%; +255 K) in 8 of decomposition, or 126 K (24%; +37 K) with graphite, against 86 K. Temperatures outside 50 to 650 °C count as those ends, and without graphite 9 of the 15 precursors didn't decompose below 650 °C. Most of the processes that grew the metal burn the ligands of Ru, Rh or Ir, and none confirms the model's growth from a chloride, or of a silicide or an aluminide. The model also missed our pass mark on published processes for Co, Cu, Ni, Pt, W and four nitrides, with no silicide or aluminide among them. They were listed beforehand, but the model was then changed after runs on closely related cycles, and a few weren't calculated. In rev-vdW-DF2 it grew the metal in 13 of 15 that did (7 if every adsorbate crowds every other, and 4 in RPBE), though two of those were only a Cu precursor's own decomposition. The count stayed at 13 until more of nitrogen's steps were added, which made it 14, but that came after these results had been seen, so the gain is no test. It grew the metal in just 2 of 12 more that had been set aside as poorer tests. It grew a conducting nitride in 2 of 10 that did, and only from 450 °C. Of 28 that gave an oxide, another nitride or nothing, it wrongly grew the conductor in 11 (4 with that crowding), and nothing in 14. With O₂ or O₃ as the only co-reactant, all 12 processes of Co, Cu, Ni and W really gave oxides, but it gave the metal in 7. It was off by a mean 122 K (23% of the absolute temperature; +89 K with its sign) in 11 lowest reported temperatures of growth, most of all on the nitrides, against 79 K for guessing their median. In 11 temperatures of decomposition, many only bounds and none on Cu or Ni, it was off by 264 K (51%; +264 K), or 135 K (26%; +84 K) with graphite, against 66 K. Those figures count as 650 °C the 2 that didn't grow below that, and the 7 that didn't decompose (1 with graphite)."], "members": [{"member": "η₂-CuAl(001)", "note": "As the precursor lands, a ligand already lets go of much of its hold on the metal, so its binding includes that, and its first barriers aren't those of the whole molecule. Whether a search finds such a form is partly chance, and can make similar precursors' binding differ by over 2 eV. The precursor's carbon has no sink in the model's main runs, so any that stays shuts the face, and limits the growth by assumption. A lack of deposition by the precursor alone, or a window's upper end, is therefore no sign that it's stable. In the other limit, if its carbon can also become graphite with no barrier, which may be too easy, the precursor alone first goes on depositing at 475 °C in rev-vdW-DF2. Only bare C atoms and chains become graphite, so any other fragments can jam the face, and delay that by over 100 K. In rev-vdW-DF2 at 50 to 400 °C a dose converts or removes nearly all of the main solid in the one layer within reach, so with a deeper reach it might go on.", "rev-vdW-DF2": 0.0, "r²SCAN+rVV10": 0.0, "optB88-vdW": 0.0, "RPBE": 0.0}, {"member": "θ-CuAl₂(001)", "note": "As the precursor lands, a ligand already lets go of much of its hold on the metal, so its binding includes that, and its first barriers aren't those of the whole molecule. Whether a search finds such a form is partly chance, and can make similar precursors' binding differ by over 2 eV. The precursor's carbon has no sink in the model's main runs, so any that stays shuts the face, and limits the growth by assumption. A lack of deposition by the precursor alone, or a window's upper end, is therefore no sign that it's stable. In the other limit, if its carbon can also become graphite with no barrier, which may be too easy, the precursor alone first goes on depositing at 325 °C in rev-vdW-DF2. Only bare C atoms and chains become graphite, so any other fragments can jam the face, and delay that by over 100 K. In rev-vdW-DF2 at 50 to 400 °C a dose converts or removes nearly all of the main solid in the one layer within reach, so with a deeper reach it might go on. Near or below the simulated amounts of Cu* and CH*, DFT's layers rebuild the face or react, so their saturation is unsure, and a real face may go on reacting.", "rev-vdW-DF2": 0.0, "r²SCAN+rVV10": 0.0, "optB88-vdW": 0.0, "RPBE": 0.0}, {"member": "θ-CuAl₂(101)", "note": "As the precursor lands, a ligand already lets go of much of its hold on the metal, so its binding includes that, and its first barriers aren't those of the whole molecule. Whether a search finds such a form is partly chance, and can make similar precursors' binding differ by over 2 eV. The precursor's carbon has no sink in the model's main runs, so any that stays shuts the face, and limits the growth by assumption. A lack of deposition by the precursor alone, or a window's upper end, is therefore no sign that it's stable. In the other limit, if its carbon can also become graphite with no barrier, which may be too easy, the precursor alone first goes on depositing at 350 °C in rev-vdW-DF2. Only bare C atoms and chains become graphite, so any other fragments can jam the face, and delay that by over 100 K. In rev-vdW-DF2 at 100 to 400 °C a dose converts or removes nearly all of the main solid in the one layer within reach, so with a deeper reach it might go on. Near or below the simulated amounts of Cu* and CH3CH(CH2)CH3*, DFT's layers rebuild the face or react, so their saturation is unsure, and a real face may go on reacting.", "rev-vdW-DF2": 0.0, "r²SCAN+rVV10": 0.0, "optB88-vdW": 0.0, "RPBE": 0.0}], "agreement": {"margin": 25.0, "all methods but RPBE": {"on_each_member's_sign": {"agree": 0, "disagree": 0, "too_close_to_tell": 3}, "on_each_pair's_order": {"agree": 0, "disagree": 0, "too_close_to_tell": 3}}, "all methods": {"on_each_member's_sign": {"agree": 0, "disagree": 0, "too_close_to_tell": 3}, "on_each_pair's_order": {"agree": 0, "disagree": 0, "too_close_to_tell": 3}}, "r²SCAN+rVV10 against rev-vdW-DF2": {"on_each_member's_sign": {"agree": 0, "disagree": 0, "too_close_to_tell": 3}, "on_each_pair's_order": {"agree": 0, "disagree": 0, "too_close_to_tell": 3}, "mean_difference": 0.0, "mean_absolute_difference_as_percent_of_the_mean_size": null, "mean_absolute_difference_in_changes_between_members_as_percent_of_their_mean_size": null}, "optB88-vdW against rev-vdW-DF2": {"on_each_member's_sign": {"agree": 0, "disagree": 0, "too_close_to_tell": 3}, "on_each_pair's_order": {"agree": 0, "disagree": 0, "too_close_to_tell": 3}, "mean_difference": 0.0, "mean_absolute_difference_as_percent_of_the_mean_size": null, "mean_absolute_difference_in_changes_between_members_as_percent_of_their_mean_size": null}, "RPBE against rev-vdW-DF2": {"on_each_member's_sign": {"agree": 0, "disagree": 0, "too_close_to_tell": 3}, "on_each_pair's_order": {"agree": 0, "disagree": 0, "too_close_to_tell": 3}, "mean_difference": 0.0, "mean_absolute_difference_as_percent_of_the_mean_size": null, "mean_absolute_difference_in_changes_between_members_as_percent_of_their_mean_size": null}}}]}